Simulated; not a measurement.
{"material": "P3₁21 GeO₂(10-10) on Pbca HfO₂(011)", "family": "junctions of semiconductors and insulators", "design": {"substrate": "HfO2 Pbca", "film": "GeO2 P3_121", "fit": 1}, "method": "One abrupt interface between two stoichiometric slabs in vacuum, at 0 K, with the film strained to the substrate. Indices are on the axes of each space group's standard setting. Each crystal was relaxed beforehand in r²SCAN+rVV10 in VASP. The learned potential PET-MAD ranked its faces and endings, and with D3 chose the arrangement, and but for magnetic metals and some other magnets set the film's thinning and inner displacements and each slab's far face, which DFT holds as they are. r²SCAN+rVV10 in our DFT code (PAW, 480 eV, dipole correction) relaxed up to 6 Å on each side of the interface, and the same atoms of each slab alone, for up to three pairs of endings. The values are those of the pair with the highest work of separation less the cost of its two cuts, which is the potential's less what the bare slabs gain in DFT. Band edges are those of the unstrained bulk crystals in HSE06, plus any spin–orbit shift from r²SCAN in VASP, lined up by the atoms' potentials in each slab's middle, and followed to the interface along any field there.", "check_against_measurements": {"summary": "The valence offsets were compared with published measurements on 103 pairs, whatever face was measured, and the conduction offsets on 40, many of them derived from measured gaps. They were 0.91 and 0.93 eV off (root mean square). Half of the valence offsets were within 0.38 eV, but 19 missed by over 1 eV, and the worst by 3.9 eV. Sorted afterwards, those with a face that is said to be made neutral by a partly filled plane, or with a warning of a field, did no better than predicting no change, and those with a gap of over 6 eV were about 1.2 eV off. The work and the dipole are unchecked. About a fifth of the library was added after this comparison: most of its magnets, ordered alloys and semimetals, every crystal of over 24 atoms, and those with Pr, Nd or a noble gas.", "properties": {"valence offset": {"bar": "missed, with a mean error in a change of 0.92 eV, against a bar of 0.35 and 1.76 for predicting no change", "least_change_taken_as_resolved": "0.95 eV"}, "conduction offset": {"bar": "missed, with a mean error in a change of 0.70 eV, against a bar of 0.35 and 1.42 for predicting no change", "least_change_taken_as_resolved": "0.95 eV"}}}, "warnings": ["Nothing tests how far the two crystals would react in time, or whether this interface could be grown. Other faces, endings or oxygen contents can give very different values."], "caution": "Some of these results are doubtful; see the notes after them.", "substrate": {"formula": "HfO2", "space_group": "Pbca", "lattice_lengths_A": [5.037, 9.968, 5.214], "face": "(011)", "cells_in_the_ending": 1, "outer_planes_before_relaxing": "HfO, HfO₂ at 0.4 Å, O₃ at 0.8 Å, HfO at 1.2 Å", "on_the_relaxed_bare_face": "each element's outermost atom lies at a depth of 0.0 Å for O and 0.7 Å for Hf", "hse06_gap_eV": 6.01, "r2scan_rvv10_gap_without_spin_orbit_coupling_eV": 4.88, "spin_orbit_coupling_included": true, "bare_ionisation_energy_eV": 7.66, "bare_electron_affinity_eV": 1.66}, "film": {"formula": "GeO2", "space_group": "P3_121", "lattice_lengths_A": [4.927, 4.927, 5.651], "face": "(10-10)", "cells_in_the_ending": 1, "outer_planes_before_relaxing": "O, GeO at 0.5 Å, GeO at 1.2 Å, O at 1.6 Å", "on_the_relaxed_bare_face": "each element's outermost atom lies at a depth of 0.0 Å for O and 0.9 Å for Ge", "note": "The lattice lengths are the unstrained crystal's, and the bare levels the strained film's.", "hse06_gap_eV": 5.43, "r2scan_rvv10_gap_without_spin_orbit_coupling_eV": 4.14, "spin_orbit_coupling_included": true, "bare_ionisation_energy_eV": 11.14, "bare_electron_affinity_eV": 5.71}, "fit": "2 cells of GeO₂(10-10) on 1 of HfO₂(011), with [1-210] along [100], in 56.7 Å² and 186 atoms; the film is strained by +2.2% and −0.5% in the plane and −0.1% along its normal", "values": {"valence_offset_eV": -0.64, "conduction_offset_eV": -1.22, "work_of_separation_J_per_m2": 2.66, "shortest_distance_across_A": 1.75, "interface_dipole_eV": 2.84, "alignment": "staggered (type II), with the lower conduction edge in GeO₂ and the higher valence edge in HfO₂"}, "standard_errors": {}, "definitions": {"valence_offset_eV": "The film's valence edge less the substrate's.", "conduction_offset_eV": "The film's conduction edge less the substrate's.", "work_of_separation_J_per_m2": "The energy to part the interface into two relaxed slabs, with the film still strained.", "shortest_distance_across_A": "The shortest distance between an atom of the substrate and one of the film.", "interface_dipole_eV": "How far joining raises the film's levels against the substrate's, from where a common vacuum level puts them."}, "search": ["the learned potential PET-MAD, with D3's dispersion, relaxed 64 placings of 2 pairs of endings, and has a work of separation of 2.59 J/m² for this one", "HfO₂ ends, before relaxing and in one cell of its face, in HfO, HfO₂ at 0.4 Å, O₃ at 0.8 Å, HfO at 1.2 Å", "GeO₂ ends, before relaxing and in one cell of its face, in O, GeO at 0.5 Å, GeO at 1.2 Å, O at 1.6 Å", "GeO₂ is chiral, and the search may have laid it in either hand"], "other_endings": ["in the same DFT with GeO₂ ending in O, Ge at 0.4 Å, O at 0.7 Å, O at 1.7 Å, which ranks 1.57 J/m² behind: valence offset −0.48 eV, conduction offset −1.06 eV, dipole +1.53 eV and work of separation 1.39 J/m², with a bare ionisation energy of 9.68 eV for GeO₂ and Ge–O nearest across (its joined cell's furthest atom, of O, moved 1.09 Å; less sure, for a rearranged bare slab)"], "bonding": "shortest distance across 1.75 Å (Ge–O, the film's atom first); contacts within 1.17 times their covalent radii and 0.7 Å of both atoms' shortest: Ge–O 3.5 per nm² at 1.75–1.77 Å, O–Hf 5.3 per nm² at 1.98–2.51 Å", "structure": {"cell_A": [[5.037, 0.0, 0.0], [0.0, 11.249, 0.0], [0.0, 0.0, 51.84]], "symbols": "Hf O Hf O O O O O O Hf O Hf Hf O Hf O O O O O O Hf O Hf Hf O Hf O O O O O O Hf O Hf Hf O Hf O O O O O O Hf O Hf Hf O Hf O O O O O O Hf O Hf Hf O Hf O O O O O O Hf O Hf Hf O Hf O O O O O O Hf O Hf Hf O Hf O O O O O O Hf O Hf O Ge O O O Ge Ge O O O Ge O O O Ge Ge O O O Ge O O O Ge Ge O O O Ge O O O Ge Ge O O O Ge O O O Ge Ge O O O Ge O O O Ge Ge O O O Ge O O O Ge Ge O O O Ge O O O Ge Ge O O O Ge O O O Ge Ge O O O Ge O O O Ge Ge O O", "substrate_atoms": 96, "positions_from_the_learned_potential_A": [[4.28, 10.66, 7.43], [0.53, 0.67, 6.64], [1.38, 4.96, 7.34], [2.39, 6.56, 6.78], [2.56, 3.29, 7.42], [0.1, 3.3, 7.54], [2.68, 9.3, 7.72], [0.12, 8.84, 7.57], [4.64, 5.66, 7.98], [3.68, 7.47, 8.02], [3.07, 0.69, 8.35], [1.3, 1.78, 8.12], [3.85, 3.84, 9.02], [2.06, 5.07, 9.17], [1.35, 9.25, 9.32], [0.37, 11.08, 9.12], [0.03, 7.66, 9.78], [2.56, 7.58, 9.8], [0.06, 2.3, 9.88], [2.56, 2.43, 10.06], [3.1, 10.03, 10.31], [3.75, 0.72, 10.37], [4.47, 5.0, 10.65], [1.21, 6.14, 10.71], [3.83, 8.39, 11.4], [0.64, 9.46, 11.39], [1.23, 2.57, 11.72], [1.88, 4.49, 11.83], [2.51, 0.84, 12.03], [5.02, 0.79, 12.14], [2.51, 6.88, 12.25], [5.02, 6.82, 12.36], [4.37, 3.17, 12.58], [3.75, 5.11, 12.65], [3.18, 9.52, 12.96], [1.29, 10.56, 12.98], [3.75, 1.52, 13.72], [1.86, 2.56, 13.74], [1.29, 6.97, 14.04], [0.66, 8.91, 14.12], [0.01, 5.26, 14.34], [2.53, 5.2, 14.45], [0.01, 0.05, 14.56], [2.53, 11.24, 14.67], [3.18, 7.59, 14.89], [3.81, 9.52, 14.96], [4.37, 2.69, 15.27], [1.23, 3.73, 15.29], [3.81, 5.94, 16.03], [0.66, 6.98, 16.05], [1.23, 0.14, 16.35], [1.86, 2.08, 16.43], [2.51, 9.67, 16.65], [5.02, 9.62, 16.76], [2.51, 4.47, 16.87], [5.02, 4.41, 16.98], [4.37, 0.75, 17.2], [3.75, 2.69, 17.27], [3.18, 7.11, 17.58], [1.29, 8.15, 17.6], [3.75, 10.35, 18.34], [1.86, 0.14, 18.36], [1.29, 4.56, 18.66], [0.66, 6.49, 18.74], [0.01, 2.84, 18.96], [2.53, 2.78, 19.07], [0.01, 8.88, 19.18], [2.54, 8.81, 19.29], [3.17, 5.17, 19.51], [3.82, 7.09, 19.57], [4.38, 0.21, 19.94], [1.21, 1.3, 19.92], [3.82, 3.55, 20.67], [0.65, 4.6, 20.68], [1.24, 8.95, 20.97], [1.89, 10.89, 21.01], [2.51, 7.24, 21.26], [5.01, 7.31, 21.29], [2.46, 2.08, 21.57], [5.01, 1.99, 21.59], [4.57, 9.74, 22.24], [3.65, 0.36, 21.99], [3.2, 4.61, 22.23], [1.37, 5.71, 22.27], [3.7, 7.84, 22.95], [1.86, 8.93, 22.97], [1.26, 2.11, 23.33], [0.66, 4.04, 23.37], [4.84, 0.73, 23.7], [2.28, 0.31, 23.6], [0.09, 6.54, 23.59], [2.65, 6.35, 23.91], [3.1, 3.05, 24.53], [4.06, 4.92, 24.27], [4.03, 8.95, 24.71], [0.74, 10.21, 24.08], [0.47, 8.99, 45.19], [1.18, 10.32, 44.29], [1.03, 0.54, 45.2], [2.84, 9.88, 43.96], [3.78, 1.57, 43.83], [0.39, 1.86, 44.27], [2.92, 8.43, 42.95], [1.3, 2.19, 42.78], [0.45, 10.69, 42.75], [3.62, 8.9, 41.43], [4.68, 10.3, 41.27], [3.73, 0.48, 40.94], [0.75, 9.87, 39.99], [1.44, 1.51, 39.64], [3.1, 1.0, 39.4], [0.58, 8.48, 38.94], [3.96, 2.35, 38.7], [3.26, 10.86, 38.35], [1.21, 8.98, 37.39], [2.23, 10.36, 37.04], [1.21, 0.5, 36.68], [3.26, 9.87, 35.73], [3.96, 1.51, 35.38], [0.58, 1.0, 35.14], [3.1, 8.48, 34.68], [1.44, 2.35, 34.43], [0.74, 10.86, 34.09], [3.73, 8.98, 33.13], [4.75, 10.36, 32.78], [3.73, 0.5, 32.42], [0.75, 9.87, 31.46], [1.44, 1.51, 31.12], [3.1, 1.0, 30.88], [0.58, 8.48, 30.42], [3.96, 2.35, 30.18], [3.21, 10.87, 29.81], [1.17, 9.01, 28.87], [2.1, 10.45, 28.53], [1.06, 0.62, 28.33], [3.14, 10.06, 27.18], [3.68, 1.46, 26.99], [0.27, 0.85, 26.79], [3.23, 8.6, 26.25], [1.1, 2.13, 25.82], [0.64, 10.62, 26.01], [0.47, 3.36, 45.19], [1.18, 4.69, 44.29], [1.03, 6.16, 45.2], [2.84, 4.26, 43.96], [3.78, 7.2, 43.83], [0.39, 7.49, 44.27], [2.92, 2.8, 42.95], [1.3, 7.81, 42.78], [0.45, 5.06, 42.75], [3.62, 3.28, 41.43], [4.68, 4.68, 41.27], [3.73, 6.1, 40.94], [0.75, 4.25, 39.99], [1.44, 7.13, 39.64], [3.1, 6.63, 39.4], [0.58, 2.86, 38.94], [3.96, 7.98, 38.7], [3.26, 5.23, 38.35], [1.21, 3.35, 37.39], [2.23, 4.74, 37.04], [1.21, 6.12, 36.68], [3.26, 4.25, 35.73], [3.96, 7.13, 35.38], [0.58, 6.63, 35.14], [3.1, 2.86, 34.68], [1.44, 7.98, 34.43], [0.74, 5.23, 34.09], [3.73, 3.35, 33.13], [4.75, 4.74, 32.78], [3.73, 6.12, 32.42], [0.75, 4.25, 31.46], [1.44, 7.13, 31.12], [3.1, 6.63, 30.88], [0.57, 2.85, 30.43], [3.96, 7.98, 30.2], [3.26, 5.21, 29.81], [1.16, 3.39, 28.88], [2.17, 4.78, 28.53], [1.36, 6.28, 28.2], [2.91, 4.23, 27.01], [4.11, 7.4, 27.13], [0.62, 6.71, 26.67], [2.74, 2.7, 26.2], [1.59, 8.0, 25.91], [0.2, 5.24, 25.86]], "relaxed_positions_A": [[4.28, 10.66, 7.43], [0.53, 0.67, 6.64], [1.38, 4.96, 7.34], [2.39, 6.56, 6.78], [2.56, 3.29, 7.42], [0.1, 3.3, 7.54], [2.68, 9.3, 7.72], [0.12, 8.84, 7.57], [4.64, 5.66, 7.98], [3.68, 7.47, 8.02], [3.07, 0.69, 8.35], [1.3, 1.78, 8.12], [3.85, 3.84, 9.02], [2.06, 5.07, 9.17], [1.35, 9.25, 9.32], [0.37, 11.08, 9.12], [0.03, 7.66, 9.78], [2.56, 7.58, 9.8], [0.06, 2.3, 9.88], [2.56, 2.43, 10.06], [3.1, 10.03, 10.31], [3.75, 0.72, 10.37], [4.47, 5.0, 10.65], [1.21, 6.14, 10.71], [3.83, 8.39, 11.4], [0.64, 9.46, 11.39], [1.23, 2.57, 11.72], [1.88, 4.49, 11.83], [2.51, 0.84, 12.03], [5.02, 0.79, 12.14], [2.51, 6.88, 12.25], [5.02, 6.82, 12.36], [4.37, 3.17, 12.58], [3.75, 5.11, 12.65], [3.18, 9.52, 12.96], [1.29, 10.56, 12.98], [3.75, 1.52, 13.72], [1.86, 2.56, 13.74], [1.29, 6.97, 14.04], [0.66, 8.91, 14.12], [0.01, 5.26, 14.34], [2.53, 5.2, 14.45], [0.01, 0.05, 14.56], [2.53, 11.24, 14.67], [3.18, 7.59, 14.89], [3.81, 9.52, 14.96], [4.37, 2.69, 15.27], [1.23, 3.73, 15.29], [3.81, 5.94, 16.03], [0.66, 6.98, 16.05], [1.23, 0.14, 16.35], [1.86, 2.08, 16.43], [2.51, 9.67, 16.65], [5.02, 9.62, 16.76], [2.51, 4.47, 16.87], [5.02, 4.41, 16.98], [4.37, 0.75, 17.2], [3.75, 2.69, 17.27], [3.18, 7.11, 17.58], [1.29, 8.15, 17.6], [3.75, 10.35, 18.34], [1.86, 0.14, 18.36], [1.29, 4.56, 18.66], [0.66, 6.49, 18.74], [0.01, 2.84, 18.96], [2.53, 2.78, 19.07], [0.01, 8.88, 19.18], [2.54, 8.81, 19.3], [3.18, 5.17, 19.51], [3.82, 7.09, 19.57], [4.37, 0.22, 19.94], [1.21, 1.3, 19.91], [3.82, 3.55, 20.67], [0.66, 4.59, 20.68], [1.24, 8.95, 20.96], [1.88, 10.89, 21.01], [2.51, 7.24, 21.26], [5.01, 7.3, 21.3], [2.46, 2.09, 21.56], [5.01, 1.99, 21.59], [4.57, 9.74, 22.24], [3.66, 0.36, 21.98], [3.22, 4.63, 22.23], [1.37, 5.71, 22.27], [3.7, 7.83, 22.94], [1.87, 8.93, 22.96], [1.25, 2.11, 23.31], [0.65, 4.04, 23.37], [4.83, 0.72, 23.7], [2.27, 0.32, 23.59], [0.08, 6.54, 23.6], [2.65, 6.35, 23.92], [3.1, 3.04, 24.51], [4.06, 4.93, 24.28], [4.03, 8.95, 24.7], [0.75, 10.22, 24.06], [0.47, 8.99, 45.14], [1.18, 10.32, 44.25], [1.02, 0.55, 45.16], [2.84, 9.89, 43.91], [3.77, 1.58, 43.79], [0.39, 1.87, 44.23], [2.92, 8.44, 42.9], [1.29, 2.19, 42.74], [0.45, 10.7, 42.7], [3.61, 8.91, 41.39], [4.67, 10.31, 41.23], [3.73, 0.49, 40.89], [0.74, 9.88, 39.94], [1.44, 1.51, 39.6], [3.09, 1.01, 39.35], [0.57, 8.49, 38.89], [3.96, 2.36, 38.65], [3.26, 10.87, 38.3], [1.21, 8.99, 37.35], [2.22, 10.37, 36.99], [1.21, 0.5, 36.64], [3.26, 9.88, 35.68], [3.96, 1.51, 35.34], [0.57, 1.01, 35.09], [3.09, 8.49, 34.63], [1.44, 2.36, 34.39], [0.74, 10.87, 34.04], [3.73, 8.99, 33.09], [4.74, 10.37, 32.73], [3.72, 0.5, 32.38], [0.74, 9.88, 31.42], [1.44, 1.51, 31.08], [3.09, 1.01, 30.83], [0.57, 8.49, 30.37], [3.96, 2.36, 30.14], [3.21, 10.87, 29.78], [1.17, 9.02, 28.83], [2.11, 10.46, 28.49], [1.06, 0.63, 28.31], [3.19, 10.05, 27.18], [3.67, 1.45, 26.98], [0.25, 0.84, 26.77], [3.23, 8.58, 26.24], [1.08, 2.13, 25.82], [0.67, 10.62, 26.0], [0.47, 3.37, 45.14], [1.18, 4.7, 44.25], [1.02, 6.17, 45.16], [2.84, 4.26, 43.91], [3.77, 7.2, 43.79], [0.39, 7.5, 44.23], [2.92, 2.81, 42.9], [1.29, 7.82, 42.74], [0.45, 5.07, 42.7], [3.61, 3.28, 41.39], [4.67, 4.69, 41.23], [3.73, 6.11, 40.89], [0.74, 4.26, 39.94], [1.44, 7.14, 39.6], [3.09, 6.63, 39.35], [0.57, 2.86, 38.89], [3.96, 7.98, 38.65], [3.26, 5.24, 38.3], [1.21, 3.36, 37.35], [2.22, 4.75, 36.99], [1.21, 6.13, 36.64], [3.26, 4.26, 35.68], [3.96, 7.14, 35.34], [0.57, 6.63, 35.09], [3.09, 2.86, 34.63], [1.44, 7.98, 34.39], [0.74, 5.24, 34.04], [3.73, 3.36, 33.09], [4.74, 4.75, 32.73], [3.72, 6.13, 32.38], [0.74, 4.26, 31.42], [1.44, 7.14, 31.08], [3.09, 6.63, 30.83], [0.57, 2.86, 30.38], [3.95, 7.99, 30.16], [3.27, 5.21, 29.79], [1.17, 3.4, 28.83], [2.19, 4.79, 28.48], [1.37, 6.28, 28.18], [2.94, 4.22, 26.99], [4.11, 7.36, 27.09], [0.64, 6.7, 26.64], [2.73, 2.68, 26.18], [1.59, 8.01, 25.9], [0.24, 5.22, 25.86]], "largest_force_eV_per_A": 0.071}, "notes_on_the_results": {"warnings": ["Alone, the slab of GeO₂ has states deep in its gap, as a face that isn't fully reconstructed does. Its bare levels, the dipole and the work may therefore be far from a real surface's, and so may the line-up where the crystals hardly bond.", "Alone, the slab of GeO₂ has rearranged, moving an atom of Ge by 1.5 Å. Its bare levels are that slab's, and the work is measured against it."]}, "run_times": ["structure search with the learned potential PET-MAD and D3 (186 atoms): 893 s on 16 vCPUs (AMD EPYC).", "r²SCAN+rVV10 potentials and edges of a bulk crystal in our DFT code, 2 runs (9 to 24 atoms): 4 to 12 s each on 16 vCPUs (AMD EPYC, Intel Xeon).", "HSE06 band edges of a bulk crystal in our DFT code (24 atoms): 25 s on 60 vCPUs (AMD EPYC).", "HSE06 band edges of a bulk crystal in our DFT code (9 atoms): 9 s on 16 vCPUs (AMD EPYC).", "r²SCAN+rVV10 relaxation of a slab in our DFT code, 5 runs (90 to 186 atoms): 87 to 870 s each on 16 vCPUs (AMD EPYC, Intel Xeon).", "r²SCAN+rVV10 single point of a slab in our DFT code, 5 runs (90 to 186 atoms): 32 to 274 s each on 16 vCPUs (AMD EPYC)."]}